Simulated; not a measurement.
{"material": "Ima2 Ca₂Ga₂O₅(010) on Cmcm MgTi₂O₅(001)", "family": "junctions of semiconductors and insulators", "design": {"substrate": "MgTi2O5", "film": "Ca2Ga2O5", "fit": 1}, "method": "One abrupt interface between two stoichiometric slabs in vacuum, at 0 K, with the film strained to the substrate. Indices are on the axes of each space group's standard setting. Each crystal was relaxed beforehand in r²SCAN+rVV10 in VASP. The learned potential PET-MAD ranked its faces and endings, and with D3 chose the arrangement, and but for magnetic metals and some other magnets set the film's thinning and inner displacements and each slab's far face, which DFT holds as they are. r²SCAN+rVV10 in our DFT code (PAW, 480 eV, dipole correction) relaxed up to 6 Å on each side of the interface, and the same atoms of each slab alone, for up to three pairs of endings. The values are those of the pair with the highest work of separation less the cost of its two cuts, which is the potential's less what the bare slabs gain in DFT. Band edges are those of the unstrained bulk crystals in HSE06, plus any spin–orbit shift from r²SCAN in VASP, lined up by the atoms' potentials in each slab's middle, and followed to the interface along any field there.", "check_against_measurements": {"summary": "The valence offsets were compared with published measurements on 103 pairs, whatever face was measured, and the conduction offsets on 40, many of them derived from measured gaps. They were 0.91 and 0.93 eV off (root mean square). Half of the valence offsets were within 0.38 eV, but 19 missed by over 1 eV, and the worst by 3.9 eV. Sorted afterwards, those with a face that is said to be made neutral by a partly filled plane, or with a warning of a field, did no better than predicting no change, and those with a gap of over 6 eV were about 1.2 eV off. The work and the dipole are unchecked. About a fifth of the library was added after this comparison: most of its magnets, ordered alloys and semimetals, every crystal of over 24 atoms, and those with Pr, Nd or a noble gas.", "properties": {"valence offset": {"bar": "missed, with a mean error in a change of 0.92 eV, against a bar of 0.35 and 1.76 for predicting no change", "least_change_taken_as_resolved": "0.95 eV"}, "conduction offset": {"bar": "missed, with a mean error in a change of 0.70 eV, against a bar of 0.35 and 1.42 for predicting no change", "least_change_taken_as_resolved": "0.95 eV"}}}, "known_limit": "Our DFT code often warns that a k-mesh, which is shifted off Γ, lacks the crystal's symmetry. For 107 bulk crystals with that warning, the HSE06 gaps were within 0.1 eV of VASP's. Its effect on the slabs is untested.", "warnings": ["Nothing tests how far the two crystals would react in time, or whether this interface could be grown. Other faces, endings or oxygen contents can give very different values."], "caution": "Some of these results are doubtful; see the notes after them.", "substrate": {"formula": "MgTi2O5", "space_group": "Cmcm", "lattice_lengths_A": [3.732, 9.705, 9.969], "face": "(001)", "cells_in_the_ending": 1, "outer_planes_before_relaxing": "O, TiO at 0.5 Å, TiO at 1.8 Å, O at 2.3 Å", "on_the_relaxed_bare_face": "each element's outermost atom lies at a depth of 0.0 Å for O, 0.7 Å for Ti and 3.6 Å for Mg", "hse06_gap_eV": 4.45, "r2scan_rvv10_gap_without_spin_orbit_coupling_eV": 3.23, "spin_orbit_coupling_included": false, "bare_ionisation_energy_eV": 8.08, "bare_electron_affinity_eV": 3.63}, "film": {"formula": "Ca2Ga2O5", "space_group": "Ima2", "lattice_lengths_A": [14.574, 5.57, 5.346], "face": "(010)", "cells_in_the_ending": 1, "outer_planes_before_relaxing": "O₂, GaO₃ at 0.9 Å, Ca₄Ga₂ at 1.4 Å, GaO₃ at 1.8 Å (the cut goes through a plane of O₄, and leaves it partly filled, with O₂)", "on_the_relaxed_bare_face": "each element's outermost atom lies at a depth of 0.0 Å for O, 0.7 Å for Ga and 0.8 Å for Ca", "note": "The lattice lengths are the unstrained crystal's, and the bare levels the strained film's.", "hse06_gap_eV": 4.0, "r2scan_rvv10_gap_without_spin_orbit_coupling_eV": 2.94, "spin_orbit_coupling_included": true, "bare_ionisation_energy_eV": 7.38, "bare_electron_affinity_eV": 3.37}, "fit": "1 cell of Ca₂Ga₂O₅(010) on 4 of MgTi₂O₅(001), with [001] along [1-10], in 72.4 Å² and 254 atoms; the film is strained by −2.6% and −4.6% in the plane and +3.3% along its normal", "values": {"valence_offset_eV": 0.56, "conduction_offset_eV": 0.11, "work_of_separation_J_per_m2": 2.03, "shortest_distance_across_A": 1.85, "interface_dipole_eV": -0.14, "alignment": "between types I and II, as the two conduction edges are nearly level"}, "standard_errors": {"work_of_separation_J_per_m2": 0.01, "interface_dipole_eV": 0.05}, "definitions": {"valence_offset_eV": "The film's valence edge less the substrate's.", "conduction_offset_eV": "The film's conduction edge less the substrate's.", "work_of_separation_J_per_m2": "The energy to part the interface into two relaxed slabs, with the film still strained.", "shortest_distance_across_A": "The shortest distance between an atom of the substrate and one of the film.", "interface_dipole_eV": "How far joining raises the film's levels against the substrate's, from where a common vacuum level puts them.", "standard_errors": "Rough allowances for tied endings, a field in a slab, charge in r²SCAN's bands or a semimetal's gap on the k-mesh. They aren't statistical, and leave out the method's own error."}, "search": ["the learned potential PET-MAD, with D3's dispersion, relaxed 96 placings of 6 pairs of endings, and has a work of separation of 2.10 J/m² for this one", "MgTi₂O₅ ends, before relaxing and in one cell of its face, in O, TiO at 0.5 Å, TiO at 1.8 Å, O at 2.3 Å", "Ca₂Ga₂O₅ ends, before relaxing and in one cell of its face, in O₂, GaO₃ at 0.9 Å, Ca₄Ga₂ at 1.4 Å, GaO₃ at 1.8 Å (the cut goes through a plane of O₄, and leaves it partly filled, with O₂)"], "other_endings": ["in the same DFT with Ca₂Ga₂O₅ ending in O₂, GaO₃ at 1.0 Å, Ca₄Ga₂ at 1.4 Å, GaO₃ at 1.9 Å (the cut goes through a plane of O₄, and leaves it partly filled, with O₂), which ranks 0.00 J/m² behind: valence offset +0.56 eV, conduction offset +0.11 eV, dipole −0.25 eV and work of separation 2.06 J/m², with a bare ionisation energy of 7.28 eV for Ca₂Ga₂O₅ and Ga–O nearest across (its joined cell's furthest atom, of Ca, moved 0.60 Å)", "in the same DFT with Ca₂Ga₂O₅ ending in O₂, GaO₃ at 1.0 Å, Ca₄Ga₂ at 1.4 Å, GaO₃ at 1.9 Å (the cut goes through a plane of O₄, and leaves it partly filled, with O₂), which ranks 0.06 J/m² behind: valence offset +0.55 eV, conduction offset +0.11 eV, dipole −0.24 eV and work of separation 2.06 J/m², with a bare ionisation energy of 7.29 eV for Ca₂Ga₂O₅ and Ga–O nearest across (its joined cell's furthest atom, of O, moved 2.68 Å; less sure, for a rearranged joined cell and a rearranged bare slab)", "another pair of endings ties with the first, in this ranking or in the potential's alone, so its values could have come first"], "bonding": "shortest distance across 1.85 Å (Ga–O, the film's atom first); contacts within 1.17 times their covalent radii and 0.7 Å of both atoms' shortest: Ga–O 1.4 per nm² at 1.85 Å, O–Ti 4.1 per nm² at 1.89–2.01 Å, Ca–O 4.1 per nm² at 2.28–2.53 Å", "structure": {"cell_A": [[-1.866, 4.853, 0.0], [-13.061, -4.853, 0.0], [0.0, 0.0, 53.76]], "symbols": "Mg O O Ti O O Ti O Mg O O Ti O O Ti O Mg O O Ti O O Ti O Mg O O Ti O O Ti O Mg O O Ti O O Ti O Mg O O Ti O O Ti O Mg O O Ti O O Ti O Mg O O Ti O O Ti O Mg O O Ti O O Ti O Mg O O Ti O O Ti O Mg O O Ti O O Ti O Mg O O Ti O O Ti O Mg O O Ti O O Ti O Mg O O Ti O O Ti O Mg O O Ti O O Ti O Mg O O Ti O O Ti O O O O O O Ga Ca Ca Ga Ga Ca Ca Ga O O O O O O O O O O Ga Ca Ca Ga Ga Ca Ca Ga O O O O O O O O O O Ga Ca Ca Ga Ga Ca Ca Ga O O O O O O O O O O Ga Ca Ca Ga Ga Ca Ca Ga O O O O O O O O O O Ga Ca Ca Ga Ga Ca Ca Ga O O O O O O O O O O Ga Ca Ca Ga Ga Ca Ca Ga O O O O O O O O O O Ga Ca Ca Ga Ga Ca Ca Ga O O O O O", "substrate_atoms": 128, "positions_from_the_learned_potential_A": [[-7.46, 2.02, 7.41], [-7.46, -2.23, 7.28], [-7.46, 0.44, 8.5], [-7.46, -1.31, 8.98], [-5.6, -1.78, 9.13], [-9.33, 1.78, 10.31], [-7.46, 1.26, 10.38], [-7.46, -0.45, 10.82], [-7.46, -1.91, 12.18], [-7.46, 2.12, 12.18], [-7.46, -0.46, 13.54], [-7.46, 1.29, 14.01], [-9.33, 1.81, 14.05], [-5.6, -1.81, 15.3], [-7.46, -1.29, 15.34], [-7.46, 0.46, 15.81], [-7.46, 1.91, 17.17], [-7.46, -2.12, 17.17], [-7.46, 0.46, 18.53], [-7.46, -1.29, 18.99], [-5.6, -1.81, 19.04], [-9.33, 1.81, 20.28], [-7.46, 1.29, 20.33], [-7.46, -0.46, 20.79], [-7.47, -1.9, 22.16], [-7.48, 2.09, 22.17], [-7.33, -0.47, 23.54], [-7.44, 1.28, 23.96], [-9.31, 1.73, 24.08], [-5.54, -1.82, 25.05], [-7.44, -1.41, 25.28], [-7.52, 0.38, 25.85], [-3.73, 2.02, 7.41], [-5.6, 2.63, 7.28], [-3.73, 0.44, 8.5], [-3.73, -1.31, 8.98], [-3.73, 3.07, 9.13], [-5.6, 1.78, 10.31], [-3.73, 1.26, 10.38], [-3.73, -0.45, 10.82], [-5.6, 2.95, 12.18], [-3.73, 2.12, 12.18], [-3.73, -0.46, 13.54], [-3.73, 1.29, 14.01], [-5.6, 1.81, 14.05], [-3.73, 3.04, 15.3], [-3.73, -1.29, 15.34], [-3.73, 0.46, 15.81], [-3.73, 1.91, 17.17], [-5.6, 2.74, 17.17], [-3.73, 0.46, 18.53], [-3.73, -1.29, 18.99], [-3.73, 3.04, 19.04], [-5.6, 1.81, 20.28], [-3.73, 1.29, 20.33], [-3.73, -0.46, 20.79], [-5.58, 2.94, 22.12], [-3.72, 2.13, 22.12], [-3.7, -0.43, 23.43], [-3.74, 1.27, 23.99], [-5.58, 1.77, 23.98], [-3.71, 3.13, 25.01], [-3.75, -1.35, 25.18], [-3.79, 0.47, 25.73], [-13.06, -2.83, 7.41], [-1.86, 2.63, 7.28], [-13.06, -4.42, 8.5], [-1.87, 3.54, 8.98], [-13.06, -1.78, 9.13], [-1.87, 1.78, 10.31], [-13.06, -3.59, 10.38], [-1.87, 4.4, 10.82], [-1.87, 2.95, 12.18], [-13.06, -2.74, 12.18], [-1.87, 4.4, 13.54], [-13.06, -3.56, 14.01], [-1.87, 1.81, 14.05], [-13.06, -1.81, 15.3], [-1.87, 3.56, 15.34], [-13.06, -4.4, 15.81], [-13.06, -2.95, 17.17], [-1.87, 2.74, 17.17], [-13.06, -4.4, 18.53], [-1.87, 3.56, 18.99], [-13.06, -1.81, 19.04], [-1.87, 1.81, 20.28], [-13.06, -3.56, 20.33], [-1.87, 4.4, 20.79], [-1.87, 2.95, 22.14], [-13.05, -2.73, 22.2], [-1.74, 4.42, 23.53], [-13.05, -3.48, 24.02], [-1.85, 1.76, 24.01], [-13.07, -1.87, 25.24], [-1.91, 3.54, 25.15], [-0.19, 0.35, 25.9], [-9.33, -2.83, 7.41], [-11.19, -2.23, 7.28], [-11.2, 0.44, 8.5], [-11.2, -1.31, 8.98], [-9.33, -1.78, 9.13], [-11.2, -3.07, 10.31], [-11.19, 1.26, 10.38], [-11.19, -0.45, 10.82], [-11.19, -1.91, 12.18], [-9.33, -2.74, 12.18], [-11.19, -0.46, 13.54], [-11.19, 1.29, 14.01], [-11.19, -3.04, 14.05], [-9.33, -1.81, 15.3], [-11.19, -1.29, 15.34], [-11.19, 0.46, 15.81], [-9.33, -2.95, 17.17], [-11.19, -2.12, 17.17], [-11.19, 0.46, 18.53], [-11.19, -1.29, 18.99], [-9.33, -1.81, 19.04], [-11.19, -3.04, 20.28], [-11.19, 1.29, 20.33], [-11.19, -0.46, 20.79], [-11.16, -1.87, 22.18], [-9.33, -2.74, 22.18], [-11.14, -0.41, 23.55], [-11.21, 1.33, 24.07], [-11.21, -3.03, 24.09], [-9.25, -1.72, 25.05], [-11.2, -1.25, 25.32], [-11.41, 0.48, 25.87], [-11.92, 1.03, 46.47], [-5.15, 3.55, 46.48], [-0.33, 0.36, 46.22], [-6.41, 1.07, 45.94], [-9.33, 0.01, 45.95], [-1.58, 3.62, 45.8], [-5.23, -0.86, 45.63], [-8.9, -2.21, 45.61], [-4.9, 2.15, 45.33], [-11.18, -0.17, 45.33], [-2.29, 0.24, 45.26], [-11.83, -3.3, 45.26], [-8.02, 0.94, 45.11], [-2.8, 2.48, 45.14], [-12.98, -1.31, 45.13], [-6.82, -2.19, 44.72], [-11.36, 0.88, 43.79], [-5.47, 3.06, 43.79], [-4.43, 0.71, 44.05], [-10.56, -1.56, 44.05], [-7.77, 0.28, 43.37], [-12.08, -3.7, 43.0], [-1.86, 0.11, 43.0], [-7.1, -1.44, 43.03], [-12.62, -0.9, 42.78], [-3.33, 2.57, 42.78], [-10.29, -2.84, 42.52], [-3.78, -0.41, 42.53], [-9.79, 0.15, 42.31], [-6.15, 1.48, 42.31], [-0.58, 1.02, 42.1], [-8.4, -2.24, 42.07], [-5.6, -1.21, 42.07], [-1.26, 2.76, 41.81], [-4.01, 0.9, 41.13], [-11.0, -1.71, 41.13], [-11.93, 0.72, 41.07], [-4.94, 3.33, 41.06], [-0.32, 0.33, 40.39], [-6.49, 1.18, 40.11], [-9.34, 0.12, 40.1], [-1.53, 3.45, 40.1], [-5.18, -0.88, 39.86], [-8.92, -2.27, 39.86], [-4.71, 2.01, 39.66], [-11.24, -0.41, 39.66], [-2.39, 0.16, 39.46], [-11.71, -3.31, 39.46], [-8.06, 1.02, 39.22], [-2.81, 2.55, 39.21], [-13.02, -1.25, 39.21], [-6.85, -2.09, 38.92], [-11.47, 0.9, 38.25], [-5.4, 3.14, 38.25], [-4.47, 0.72, 38.19], [-10.54, -1.53, 38.19], [-7.79, 0.33, 37.52], [-12.09, -3.67, 37.23], [-1.87, 0.12, 37.23], [-7.12, -1.4, 37.22], [-12.65, -0.88, 36.98], [-3.32, 2.59, 36.98], [-10.3, -2.84, 36.78], [-3.77, -0.41, 36.78], [-9.85, 0.16, 36.58], [-6.12, 1.54, 36.58], [-0.59, 1.02, 36.34], [-8.41, -2.31, 36.33], [-5.56, -1.25, 36.33], [-1.26, 2.76, 36.05], [-4.01, 0.9, 35.37], [-11.0, -1.71, 35.37], [-11.93, 0.72, 35.31], [-4.94, 3.33, 35.31], [-0.32, 0.33, 34.64], [-6.49, 1.18, 34.35], [-9.34, 0.12, 34.35], [-1.53, 3.45, 34.34], [-5.18, -0.88, 34.11], [-8.92, -2.27, 34.1], [-4.71, 2.01, 33.9], [-11.24, -0.41, 33.9], [-2.39, 0.16, 33.7], [-11.71, -3.31, 33.7], [-8.06, 1.02, 33.46], [-2.81, 2.55, 33.46], [-13.02, -1.25, 33.46], [-6.85, -2.09, 33.17], [-11.45, 0.87, 32.44], [-5.42, 3.18, 32.56], [-4.5, 0.74, 32.31], [-10.52, -1.57, 32.53], [-7.79, 0.32, 31.77], [-12.11, -3.7, 31.46], [-1.9, 0.19, 31.48], [-7.1, -1.4, 31.47], [-12.69, -0.87, 31.26], [-3.29, 2.57, 31.32], [-10.32, -2.83, 31.05], [-3.74, -0.43, 30.98], [-9.82, 0.22, 30.78], [-6.17, 1.51, 30.74], [-0.6, 1.03, 30.54], [-8.38, -2.29, 30.57], [-5.56, -1.23, 30.53], [-1.29, 2.77, 30.32], [-3.91, 0.68, 29.22], [-10.99, -1.55, 29.88], [-12.0, 0.85, 29.39], [-4.83, 3.14, 29.8], [-0.43, 0.33, 28.85], [-6.6, 1.14, 28.51], [-9.44, 0.19, 28.42], [-1.58, 3.45, 28.64], [-5.38, -0.89, 28.25], [-8.93, -2.27, 28.36], [-4.54, 2.15, 28.27], [-11.34, -0.58, 28.34], [-2.21, 0.27, 27.39], [-11.83, -3.7, 27.49], [-8.12, 1.06, 27.47], [-2.73, 2.59, 27.52], [-13.08, -1.1, 27.82], [-7.06, -2.11, 27.12], [-10.74, -1.84, 27.05], [-5.43, 3.18, 27.05]], "relaxed_positions_A": [[-7.46, 2.02, 7.41], [-7.46, -2.23, 7.28], [-7.46, 0.44, 8.5], [-7.46, -1.31, 8.98], [-5.6, -1.78, 9.13], [-9.33, 1.78, 10.31], [-7.46, 1.26, 10.38], [-7.46, -0.45, 10.82], [-7.46, -1.91, 12.18], [-7.46, 2.12, 12.18], [-7.46, -0.46, 13.54], [-7.46, 1.29, 14.01], [-9.33, 1.81, 14.05], [-5.6, -1.81, 15.3], [-7.46, -1.29, 15.34], [-7.46, 0.46, 15.81], [-7.46, 1.91, 17.17], [-7.46, -2.12, 17.17], [-7.46, 0.46, 18.53], [-7.46, -1.29, 18.99], [-5.6, -1.81, 19.04], [-9.33, 1.81, 20.28], [-7.46, 1.29, 20.33], [-7.46, -0.46, 20.79], [-7.47, -1.91, 22.16], [-7.48, 2.08, 22.16], [-7.33, -0.47, 23.53], [-7.43, 1.28, 23.96], [-9.31, 1.74, 24.06], [-5.54, -1.82, 25.06], [-7.43, -1.41, 25.27], [-7.52, 0.38, 25.85], [-3.73, 2.02, 7.41], [-5.6, 2.63, 7.28], [-3.73, 0.44, 8.5], [-3.73, -1.31, 8.98], [-3.73, 3.07, 9.13], [-5.6, 1.78, 10.31], [-3.73, 1.26, 10.38], [-3.73, -0.45, 10.82], [-5.6, 2.95, 12.18], [-3.73, 2.12, 12.18], [-3.73, -0.46, 13.54], [-3.73, 1.29, 14.01], [-5.6, 1.81, 14.05], [-3.73, 3.04, 15.3], [-3.73, -1.29, 15.34], [-3.73, 0.46, 15.81], [-3.73, 1.91, 17.17], [-5.6, 2.74, 17.17], [-3.73, 0.46, 18.53], [-3.73, -1.29, 18.99], [-3.73, 3.04, 19.04], [-5.6, 1.81, 20.28], [-3.73, 1.29, 20.33], [-3.73, -0.46, 20.79], [-5.58, 2.93, 22.12], [-3.72, 2.12, 22.11], [-3.7, -0.44, 23.43], [-3.73, 1.28, 23.99], [-5.58, 1.78, 23.97], [-3.7, 3.13, 25.0], [-3.74, -1.34, 25.17], [-3.79, 0.47, 25.72], [-13.06, -2.83, 7.41], [-1.86, 2.63, 7.28], [-13.06, -4.42, 8.5], [-1.87, 3.54, 8.98], [-13.06, -1.78, 9.13], [-1.87, 1.78, 10.31], [-13.06, -3.59, 10.38], [-1.87, 4.4, 10.82], [-1.87, 2.95, 12.18], [-13.06, -2.74, 12.18], [-1.87, 4.4, 13.54], [-13.06, -3.56, 14.01], [-1.87, 1.81, 14.05], [-13.06, -1.81, 15.3], [-1.87, 3.56, 15.34], [-13.06, -4.4, 15.81], [-13.06, -2.95, 17.17], [-1.87, 2.74, 17.17], [-13.06, -4.4, 18.53], [-1.87, 3.56, 18.99], [-13.06, -1.81, 19.04], [-1.87, 1.81, 20.28], [-13.06, -3.56, 20.33], [-1.87, 4.4, 20.79], [-1.87, 2.94, 22.13], [-13.04, -2.75, 22.19], [-1.74, 4.41, 23.53], [-13.05, -3.48, 24.01], [-1.85, 1.76, 23.99], [-13.07, -1.88, 25.23], [-1.9, 3.54, 25.15], [-0.19, 0.35, 25.89], [-9.33, -2.83, 7.41], [-11.19, -2.23, 7.28], [-11.2, 0.44, 8.5], [-11.2, -1.31, 8.98], [-9.33, -1.78, 9.13], [-11.2, -3.07, 10.31], [-11.19, 1.26, 10.38], [-11.19, -0.45, 10.82], [-11.19, -1.91, 12.18], [-9.33, -2.74, 12.18], [-11.19, -0.46, 13.54], [-11.19, 1.29, 14.01], [-11.19, -3.04, 14.05], [-9.33, -1.81, 15.3], [-11.19, -1.29, 15.34], [-11.19, 0.46, 15.81], [-9.33, -2.95, 17.17], [-11.19, -2.12, 17.17], [-11.19, 0.46, 18.53], [-11.19, -1.29, 18.99], [-9.33, -1.81, 19.04], [-11.19, -3.04, 20.28], [-11.19, 1.29, 20.33], [-11.19, -0.46, 20.79], [-11.16, -1.88, 22.18], [-9.33, -2.75, 22.17], [-11.14, -0.42, 23.54], [-11.2, 1.32, 24.07], [-11.2, -3.04, 24.07], [-9.25, -1.73, 25.07], [-11.19, -1.26, 25.31], [-11.39, 0.48, 25.86], [-11.92, 1.03, 46.47], [-5.15, 3.55, 46.47], [-0.33, 0.35, 46.22], [-6.42, 1.07, 45.94], [-9.34, 0.0, 45.94], [-1.59, 3.62, 45.8], [-5.23, -0.86, 45.62], [-8.91, -2.21, 45.61], [-4.91, 2.15, 45.32], [-11.18, -0.17, 45.32], [-2.3, 0.24, 45.25], [-11.83, -3.31, 45.25], [-8.02, 0.93, 45.1], [-2.81, 2.48, 45.13], [-12.98, -1.31, 45.13], [-6.82, -2.19, 44.72], [-11.37, 0.88, 43.78], [-5.47, 3.06, 43.78], [-4.43, 0.71, 44.05], [-10.56, -1.56, 44.04], [-7.77, 0.28, 43.37], [-12.09, -3.7, 42.99], [-1.86, 0.11, 42.99], [-7.11, -1.44, 43.02], [-12.62, -0.9, 42.77], [-3.34, 2.57, 42.77], [-10.3, -2.84, 42.52], [-3.78, -0.42, 42.52], [-9.79, 0.15, 42.31], [-6.15, 1.48, 42.3], [-0.59, 1.02, 42.09], [-8.4, -2.24, 42.06], [-5.6, -1.21, 42.07], [-1.26, 2.76, 41.81], [-4.01, 0.9, 41.12], [-11.01, -1.71, 41.12], [-11.94, 0.72, 41.06], [-4.94, 3.32, 41.06], [-0.33, 0.33, 40.39], [-6.5, 1.18, 40.1], [-9.34, 0.12, 40.1], [-1.53, 3.45, 40.09], [-5.19, -0.88, 39.85], [-8.92, -2.27, 39.85], [-4.71, 2.01, 39.65], [-11.24, -0.41, 39.65], [-2.39, 0.16, 39.45], [-11.72, -3.31, 39.45], [-8.06, 1.02, 39.21], [-2.81, 2.55, 39.21], [-13.03, -1.25, 39.2], [-6.86, -2.1, 38.92], [-11.47, 0.9, 38.24], [-5.41, 3.14, 38.24], [-4.47, 0.72, 38.18], [-10.54, -1.53, 38.18], [-7.79, 0.33, 37.51], [-12.1, -3.68, 37.22], [-1.88, 0.12, 37.22], [-7.13, -1.4, 37.21], [-12.65, -0.88, 36.98], [-3.33, 2.59, 36.97], [-10.31, -2.84, 36.77], [-3.78, -0.41, 36.77], [-9.86, 0.16, 36.57], [-6.12, 1.54, 36.57], [-0.6, 1.02, 36.33], [-8.41, -2.31, 36.33], [-5.57, -1.25, 36.33], [-1.26, 2.76, 36.04], [-4.01, 0.9, 35.37], [-11.01, -1.71, 35.36], [-11.94, 0.72, 35.3], [-4.94, 3.32, 35.3], [-0.33, 0.33, 34.63], [-6.5, 1.18, 34.34], [-9.34, 0.12, 34.34], [-1.53, 3.45, 34.34], [-5.19, -0.88, 34.1], [-8.92, -2.27, 34.1], [-4.71, 2.01, 33.9], [-11.24, -0.41, 33.9], [-2.39, 0.16, 33.7], [-11.72, -3.31, 33.7], [-8.06, 1.02, 33.46], [-2.81, 2.55, 33.45], [-13.03, -1.25, 33.45], [-6.86, -2.1, 33.16], [-11.46, 0.87, 32.43], [-5.43, 3.18, 32.56], [-4.51, 0.75, 32.3], [-10.52, -1.57, 32.52], [-7.79, 0.32, 31.76], [-12.11, -3.7, 31.46], [-1.91, 0.19, 31.47], [-7.1, -1.4, 31.46], [-12.69, -0.86, 31.26], [-3.29, 2.57, 31.31], [-10.32, -2.83, 31.04], [-3.74, -0.43, 30.97], [-9.82, 0.21, 30.78], [-6.17, 1.51, 30.75], [-0.61, 1.03, 30.54], [-8.39, -2.29, 30.56], [-5.56, -1.23, 30.52], [-1.29, 2.77, 30.32], [-3.91, 0.68, 29.21], [-11.01, -1.55, 29.88], [-12.0, 0.86, 29.38], [-4.84, 3.13, 29.81], [-0.44, 0.34, 28.85], [-6.6, 1.15, 28.5], [-9.44, 0.19, 28.41], [-1.59, 3.45, 28.64], [-5.38, -0.9, 28.25], [-8.93, -2.28, 28.34], [-4.55, 2.14, 28.26], [-11.35, -0.58, 28.34], [-2.22, 0.28, 27.4], [-11.85, -3.69, 27.49], [-8.12, 1.06, 27.46], [-2.75, 2.59, 27.53], [-13.1, -1.08, 27.81], [-7.06, -2.11, 27.12], [-10.75, -1.85, 27.05], [-5.43, 3.19, 27.05]], "largest_force_eV_per_A": 0.016}, "notes_on_the_results": {"warnings": ["In the slab of Ca₂Ga₂O₅, the elements' potentials have shifted from the bulk's by amounts that differ by 0.28 eV, and their mean places its edges.", "Ca₂Ga₂O₅'s bare levels, and so the dipole, are those of its partly filled plane, and may be far from a real surface's. So may the line-up, where the crystals hardly bond.", "The joined cell has rearranged, moving an atom of O in Ca₂Ga₂O₅ by 2.4 Å, and another search could end elsewhere."]}, "run_times": ["structure search with the learned potential PET-MAD and D3 (254 atoms): 1,010 s on 16 vCPUs (AMD EPYC).", "r²SCAN+rVV10 potentials and edges of a bulk crystal in our DFT code, 2 runs (16 to 18 atoms): 12 to 15 s each on 16 vCPUs (AMD EPYC, Intel Xeon).", "HSE06 band edges of a bulk crystal in our DFT code (16 atoms): 21 s on 16 vCPUs (Intel Xeon).", "HSE06 band edges of a bulk crystal in our DFT code (18 atoms): 12 s on 60 vCPUs (AMD EPYC).", "r²SCAN+rVV10 relaxation of a slab in our DFT code, 7 runs (126 to 254 atoms): 132 to 1,191 s each on 16 vCPUs (Intel Xeon).", "r²SCAN+rVV10 single point of a slab in our DFT code, 7 runs (126 to 254 atoms): 79 to 494 s each on 16 vCPUs (Intel Xeon)."]}